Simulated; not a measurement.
{"series": "Single impacts of F at 5 eV on amorphous SiO₂, along the normal, aimed at a point 0.1 Å from the highest atom of the first element in the host's formula", "what_changes": "the surface's ending or coverage, and with it the atoms at the aim", "about": "These values are gathered from the members' own records, and the series may have further members that aren't given here. A pair of members is compared in the methods that have both. The methods disagree on it if two put it in opposite orders, each by more than any stated margin, and it's otherwise too close to tell if one is within that margin. Signs are counted likewise. A percentage is null where the mean size is within the margin. Agreement between methods doesn't show that they're right.", "quantities": [{"quantity": "the share of its energy that the projectile takes away, in %", "methods_and_checks": ["Each value is from one trajectory of a neutral atom into a slab at rest, by Born–Oppenheimer dynamics in VASP in the functional that is named. It hasn't been checked against measurements. The periodic cells are small, which can change what leaves and the damage. Such cells were tested against much larger ones with Ar, on a learned potential. Where either cell lost an atom off its top, both lost as many in about 70%. The counts of broken bonds differed by 28% of their mean. Bonds are judged by distance."], "members": [{"member": "a rearranged form of amorphous SiO₂ with F", "note": "In r²SCAN: The F stays, and once relaxed lies 1.9 Å above the host's top, bonded to 1 Si (1.58 Å). Nothing leaves within 236 fs. Once relaxed, atoms of the slab that have moved by over 1 Å: 1 Si (it began 0.4 Å beneath the host's top). The furthest move is 1.07 Å. Bonds between its remaining atoms that are broken: 1 Si–O. New ones: none.", "r²SCAN": 0.0}, {"member": "amorphous SiO₂ with 1.4 free OH per nm²", "note": "In r²SCAN: The F stays, and once relaxed lies 0.4 Å beneath the host's top, bonded to 1 Si (1.58 Å). Knocked off the top: OH. Once relaxed, atoms of the slab that have moved by over 1 Å: 1 H (it began 0.5 Å beneath the host's top). The furthest move is 1.37 Å. Bonds between its remaining atoms that are broken: none. New ones: none. Its own record lists a doubt.", "r²SCAN": 0.0}]}, {"quantity": "the projectile's greatest depth beneath the top layer of Si atoms, in Å", "methods_and_checks": ["Each value is from one trajectory of a neutral atom into a slab at rest, by Born–Oppenheimer dynamics in VASP in the functional that is named. It hasn't been checked against measurements. That layer's height is the one above which the slab at rest has about one such atom per 30 Å²."], "members": [{"member": "a rearranged form of amorphous SiO₂ with F", "note": "Its highest Si, which is bonded to 3 O and 1 F, lies 1.1 Å above that layer, and its highest atom of any kind 2.3 Å.", "r²SCAN": -2.21}, {"member": "amorphous SiO₂ with 1.4 free OH per nm²", "note": "Its highest Si, which is bonded to 4 O, lies 0.7 Å above that layer, and its highest atom of any kind 1.8 Å. Its own record lists a doubt.", "r²SCAN": -0.84}]}, {"quantity": "the greatest kinetic energy of any of the slab's atoms, in eV", "methods_and_checks": ["Each value is from one trajectory of a neutral atom into a slab at rest, by Born–Oppenheimer dynamics in VASP in the functional that is named. It hasn't been checked against measurements."], "members": [{"member": "a rearranged form of amorphous SiO₂ with F", "r²SCAN": 2.56}, {"member": "amorphous SiO₂ with 1.4 free OH per nm²", "note": "Its own record lists a doubt.", "r²SCAN": 1.66}]}, {"quantity": "the potential energy at the step with the greatest force on the projectile, in eV", "methods_and_checks": ["Single points in VASP on structures from one r²SCAN trajectory for each member, counted from the slab at rest and the projectile far away. All the methods share those structures, and what an impact leaves is partly chance, so their agreement doesn't make a jump between members a trend. No such energy has been checked against a measurement."], "members": [{"member": "a rearranged form of amorphous SiO₂ with F", "r²SCAN": 1.69, "r²SCAN+rVV10": 1.64, "PBEsol": 1.24, "RPBE": 1.78}, {"member": "amorphous SiO₂ with 1.4 free OH per nm²", "note": "Its own record lists a doubt.", "r²SCAN": 1.88, "r²SCAN+rVV10": 1.81, "PBEsol": 1.46, "RPBE": 2.35}], "agreement": {"margin": 0.2, "all methods": {"on_each_member's_sign": {"agree": 2, "disagree": 0}, "on_each_pair's_order": {"agree": 0, "disagree": 0, "too_close_to_tell": 1}}, "r²SCAN+rVV10 against r²SCAN": {"on_each_member's_sign": {"agree": 2, "disagree": 0}, "on_each_pair's_order": {"agree": 0, "disagree": 0, "too_close_to_tell": 1}, "mean_difference": -0.06, "mean_absolute_difference_as_percent_of_the_mean_size": 3.4, "mean_absolute_difference_in_changes_between_members_as_percent_of_their_mean_size": null}, "PBEsol against r²SCAN": {"on_each_member's_sign": {"agree": 2, "disagree": 0}, "on_each_pair's_order": {"agree": 0, "disagree": 0, "too_close_to_tell": 1}, "mean_difference": -0.435, "mean_absolute_difference_as_percent_of_the_mean_size": 24.4, "mean_absolute_difference_in_changes_between_members_as_percent_of_their_mean_size": null}, "RPBE against r²SCAN": {"on_each_member's_sign": {"agree": 2, "disagree": 0}, "on_each_pair's_order": {"agree": 0, "disagree": 0, "too_close_to_tell": 1}, "mean_difference": 0.28, "mean_absolute_difference_as_percent_of_the_mean_size": 15.7, "mean_absolute_difference_in_changes_between_members_as_percent_of_their_mean_size": null}}}, {"quantity": "the lasting energy of the relaxed slab and of all that left it, in eV", "methods_and_checks": ["Single points in VASP on structures from one r²SCAN trajectory for each member, counted from the slab at rest and the projectile far away. All the methods share those structures, and what an impact leaves is partly chance, so their agreement doesn't make a jump between members a trend. No such energy has been checked against a measurement. The periodic cells are small, which can change what leaves and the damage. Such cells were tested against much larger ones with Ar, on a learned potential. Where either cell lost an atom off its top, both lost as many in about 70%. The counts of broken bonds differed by 28% of their mean. Bonds are judged by distance."], "members": [{"member": "a rearranged form of amorphous SiO₂ with F", "r²SCAN": -1.25, "r²SCAN+rVV10": -1.23, "PBEsol": -1.33, "RPBE": -1.28}, {"member": "amorphous SiO₂ with 1.4 free OH per nm²", "note": "Its own record lists a doubt.", "r²SCAN": -1.21, "r²SCAN+rVV10": -1.2, "PBEsol": -1.16, "RPBE": -1.1}], "agreement": {"margin": 0.3, "all methods": {"on_each_member's_sign": {"agree": 2, "disagree": 0}, "on_each_pair's_order": {"agree": 0, "disagree": 0, "too_close_to_tell": 1}}, "r²SCAN+rVV10 against r²SCAN": {"on_each_member's_sign": {"agree": 2, "disagree": 0}, "on_each_pair's_order": {"agree": 0, "disagree": 0, "too_close_to_tell": 1}, "mean_difference": 0.015, "mean_absolute_difference_as_percent_of_the_mean_size": 1.2, "mean_absolute_difference_in_changes_between_members_as_percent_of_their_mean_size": null}, "PBEsol against r²SCAN": {"on_each_member's_sign": {"agree": 2, "disagree": 0}, "on_each_pair's_order": {"agree": 0, "disagree": 0, "too_close_to_tell": 1}, "mean_difference": -0.015, "mean_absolute_difference_as_percent_of_the_mean_size": 5.3, "mean_absolute_difference_in_changes_between_members_as_percent_of_their_mean_size": null}, "RPBE against r²SCAN": {"on_each_member's_sign": {"agree": 2, "disagree": 0}, "on_each_pair's_order": {"agree": 0, "disagree": 0, "too_close_to_tell": 1}, "mean_difference": 0.04, "mean_absolute_difference_as_percent_of_the_mean_size": 5.7, "mean_absolute_difference_in_changes_between_members_as_percent_of_their_mean_size": null}}}]}